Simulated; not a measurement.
{"property": "nucleation of a metal on a surface: a small cluster, flat against heaped", "metal": "Nb", "atoms": 4, "substrate": "α-cristobalite SiO₂(101) with 4.9 F per nm²", "series": ["Nb clusters on α-cristobalite SiO₂(101) with 4.9 F per nm², by the number of atoms", "Clusters of 4 atoms on α-cristobalite SiO₂(101) with 4.9 F per nm², by the metal", "Clusters of 4 Nb atoms, by the substrate"], "slab": "The slab was cut from the bulk crystal, with two sheets of tetrahedra. Its lowest layers are held at the bulk's places, and their cut bonds are capped with H. Its top was annealed with the learned potential PET-MAD-S 1.6, and r²SCAN+rVV10 then chose among several forms. Its cell has 104 atoms.", "method": "Plane-wave PAW DFT, with a dipole correction, a 2×2 k-mesh and 0.03 eV of Gaussian smearing, from which the energies are extrapolated to none. r²SCAN+rVV10 (cutoff 570 eV) chose the structures. PBEsol (510 eV) and rev-vdW-DF2 (510 eV) relaxed those again wherever they give a value, with no wider search. All are on r²SCAN+rVV10's lattice. HSE06+D3(BJ) (510 eV) gives single points on r²SCAN+rVV10's structures. In the DFT code each final energy had a search for lower electronic states with collinear spins, which doesn't try every magnetic order. There is no spin–orbit, zero-point or thermal term, and no vibrations were calculated. The free atom is in each method's lowest state, which needn't be the real atom's.", "search": "The learned potentials PET-MAD-S v1.6.0 and PET-OMat-S v1.0.0 (with D3) and a third one relaxed 490 random, grown and altered starts, and any that split or came within 4.3 Å of its periodic image was dropped. r²SCAN+rVV10 at 450 eV on a 1×1 k-mesh shifted off Γ began to relax 18 of their low structures, and went on with 9, of which 4 had the full settings. A potential also chose some of the relaxations' steps, but every structure here ends on DFT's own forces (at most 0.06 eV/Å, or 0.08 in the other relaxed methods).", "definitions": "A cluster is heaped if an atom sits on top of others, or stands over 1.2 Å above one and clearly further from the slab, so an upright one counts. Any other is called flat, and can be tilted, puckered or even three-dimensional. Either may be a saddle. One under which a bond of the slab has parted counts apart, as reacted. Reactions, alloying and defects weren't searched for. But for their difference, the energies are of the lower of flat and heaped, and a positive binding is a gain.", "known_errors": "This method missed our own marks against measurements. In r²SCAN+rVV10, dimers' binding on metals had a median error of 47% (0.09 eV; always guessing the measured median gives 34%), too strong in 6 of 14, with the right sign in 10 of 11 changes over 0.1 eV. Lone atoms' binding, nearly all on metals, had a median error of 26% (0.53 eV; always guessing the measured median gives 15%), too strong in 21 of 26, with the right sign in 48 of 62 changes over 0.1 eV. Whether the flat cluster of six is the lower gave the observed wetting in 50 of 59 pairs, and wrongly said 'wets' in 9 and 'does not wet' in 0, while guessing that metals alone are wetted gets 50. No nitride, silica or passivated face was among these. A search of twice the effort from another seed, on 25 random pairs of this sort, ended over 0.1 eV lower for 8 of 129 structures and as much higher for 1 (by at most 1.2 eV, or 11% of that one's binding against free atoms). It found 6 forms that the first hadn't, and missed 3. With a denser mesh (and a metal one layer thicker) or a wider sheet, the binding per atom of 12 clusters of four against free atoms moved by at most 0.09 eV (2%). Heaped less flat moved by at most 0.11 eV (10% of its mean size), but for one case whose new search missed the lowest heap, by 2.0 eV.", "doubts": ["Some of these results are doubtful; see the notes after them."], "energies_eV": {"heaped less flat, for the whole cluster (positive if flat is lower)": {"r²SCAN+rVV10": -0.12, "PBEsol": -0.36, "rev-vdW-DF2": -0.42, "HSE06+D3(BJ)": -0.19}, "binding per atom, against lone adatoms": {"r²SCAN+rVV10": 3.07, "PBEsol": 4.03, "rev-vdW-DF2": 3.78, "HSE06+D3(BJ)": 2.95}, "binding of the last atom, against a lone adatom": {"r²SCAN+rVV10": 4.16, "PBEsol": 5.23, "rev-vdW-DF2": 5.02}, "energy per atom over the bulk metal": {"r²SCAN+rVV10": 3.24, "PBEsol": 3.26, "rev-vdW-DF2": 3.11}, "binding per atom, against free atoms": {"r²SCAN+rVV10": 3.52, "PBEsol": 4.44, "rev-vdW-DF2": 4.24, "HSE06+D3(BJ)": 3.4}, "binding against two clusters, of 2 and 2 atoms": {"r²SCAN+rVV10": 4.28, "PBEsol": 4.93, "rev-vdW-DF2": 4.86, "HSE06+D3(BJ)": 4.21}}, "agreement_on_the_sign": {"heaped less flat, for the whole cluster (positive if flat is lower)": "all 4 methods agree", "binding per atom, against lone adatoms": "all 4 methods agree"}, "reacted_over_the_lowest_intact_in_r²SCAN+rVV10_eV": -1.34, "structures_in_r²SCAN+rVV10": {"surface_cell_ang": [[12.86, 0.0], [-2.05, 12.69]], "flat": {"shape": "planar", "raised_atoms": 0, "distances_between_neighbours_ang": [2.24, 2.39, 2.4, 2.43, 2.69], "each_atom's_nearest_in_the_slab_ang": ["F 2.17", "O 2.27, Si 2.61", "F 2.57", "F 2.44"], "heights_over_the_clean_slab's_highest_atom_but_H_ang": [1.2, 0.88, 1.04, 1.65], "largest_move_of_a_slab_atom_but_H_ang": 1.59, "bader_charge_e": 1.18, "atoms'_Hirshfeld_moments_muB": [-0.2, -0.9, 0.3, -1.1], "moment_of_the_cell_muB": -2.0, "highest_filled_and_lowest_empty_level_on_the_mesh_from_the_vacuum_eV": [-4.09, -3.13], "binding_within_the_cluster_lifted_off_and_frozen_eV": 11.67, "binding_of_that_frozen_cluster_to_the_slab_eV": 2.29, "distance_to_its_periodic_image_ang": 9.7, "atoms_from_its_middle_ang": ["Nb -1.32 0.43 0.01", "Nb 0.64 1.84 -0.31", "Nb 1.21 -0.49 -0.15", "Nb -0.52 -1.77 0.46"], "nearest_slab_atoms_ang": ["F -2.22 0.33 -1.97", "O 0.65 2.42 -2.51", "F -0.93 -3.19 -1.49", "F 2.89 -2.14 -1.18", "Si -0.82 1.40 -2.43", "O 1.85 -0.78 -3.07", "Si 3.14 -1.67 -2.69"]}, "heaped": {"shape": "three-dimensional", "raised_atoms": 1, "distances_between_neighbours_ang": [2.39, 2.44, 2.49, 2.55, 2.63, 2.76], "each_atom's_nearest_in_the_slab_ang": ["F 4.13", "F 2.27, F 2.54", "O 2.26, Si 2.58", "F 2.65"], "heights_over_the_clean_slab's_highest_atom_but_H_ang": [2.85, 0.68, 0.88, 1.42], "largest_move_of_a_slab_atom_but_H_ang": 1.62, "bader_charge_e": 1.23, "atoms'_Hirshfeld_moments_muB": [0.0, 0.2, -0.4, 0.2], "moment_of_the_cell_muB": 0.0, "highest_filled_and_lowest_empty_level_on_the_mesh_from_the_vacuum_eV": [-3.84, -2.81], "binding_within_the_cluster_lifted_off_and_frozen_eV": 11.86, "binding_of_that_frozen_cluster_to_the_slab_eV": 2.21, "distance_to_its_periodic_image_ang": 10.5, "atoms_from_its_middle_ang": ["Nb -0.58 -0.04 1.39", "Nb -1.00 -0.96 -0.78", "Nb 0.18 1.53 -0.58", "Nb 1.40 -0.52 -0.04"], "nearest_slab_atoms_ang": ["O 0.24 2.08 -2.76", "F -2.53 -0.17 -2.25", "F -1.25 -3.25 -1.83", "Si -1.22 0.97 -2.67", "F 2.45 -2.51 -1.44", "O -0.79 0.07 -4.01"]}, "reacted": {"shape": "three-dimensional", "distances_between_neighbours_ang": [2.45, 2.47, 2.51, 2.54, 2.57, 2.67], "each_atom's_nearest_in_the_slab_ang": ["F 2.05", "O 2.39", "F 2.18", "O 2.66, F 2.69, F 2.91, Si 3.05"], "heights_over_the_clean_slab's_highest_atom_but_H_ang": [2.97, 1.01, 1.19, 0.6], "slab_bonds_parted": {"F–Si": 1}, "largest_move_of_a_slab_atom_but_H_ang": 3.44, "bader_charge_e": 1.74, "atoms'_Hirshfeld_moments_muB": [0.0, 0.0, 0.0, 0.0], "moment_of_the_cell_muB": 0.0, "highest_filled_and_lowest_empty_level_on_the_mesh_from_the_vacuum_eV": [-3.99, -2.83], "distance_to_its_periodic_image_ang": 10.5, "atoms_from_its_middle_ang": ["Nb 0.41 -0.34 1.52", "Nb 0.67 1.31 -0.43", "Nb -1.51 0.21 -0.25", "Nb 0.44 -1.18 -0.84"], "nearest_slab_atoms_ang": ["F -1.60 -0.16 1.90", "O 0.54 1.88 -2.74", "Si -0.91 0.88 -2.64", "O 1.57 -1.44 -3.24", "F -0.67 -3.39 -1.90", "F 2.74 -2.84 -1.49"]}}, "states_in_HSE06+D3(BJ)": {"flat": {"moment_of_the_cell_muB": -2.0, "highest_filled_and_lowest_empty_level_on_the_mesh_from_the_vacuum_eV": [-4.18, -2.92]}, "heaped": {"moment_of_the_cell_muB": 0.0, "highest_filled_and_lowest_empty_level_on_the_mesh_from_the_vacuum_eV": [-4.03, -2.54]}, "clean slab": {"band_edges_from_the_vacuum_on_a_2x2_mesh_through_Gamma_eV": [-10.29, -2.06]}, "D3's_part_of_heaped_less_flat_which_can_jump_with_coordination_eV": 0.09}, "lone_adatom": {"binding_against_the_free_atom_eV": {"r²SCAN+rVV10": 0.45, "PBEsol": 0.41, "rev-vdW-DF2": 0.46, "HSE06+D3(BJ)": 0.45}, "in_r²SCAN+rVV10": {"each_atom's_nearest_in_the_slab_ang": ["O 2.39"], "heights_over_the_clean_slab's_highest_atom_but_H_ang": [0.86], "largest_move_of_a_slab_atom_but_H_ang": 0.12, "bader_charge_e": 0.14, "atoms'_Hirshfeld_moments_muB": [4.6], "moment_of_the_cell_muB": 5.0, "highest_filled_and_lowest_empty_level_on_the_mesh_from_the_vacuum_eV": [-3.63, -2.44]}}, "free_atom's_unpaired_electrons": {"r²SCAN+rVV10": 5.0, "PBEsol": 5.0, "rev-vdW-DF2": 5.0, "HSE06+D3(BJ)": 5.0}, "bulk_metal_cohesive_energy_eV": {"r²SCAN+rVV10": 6.76, "PBEsol": 7.7, "rev-vdW-DF2": 7.34}, "clean_slab_in_r²SCAN+rVV10": {"band_edges_from_the_vacuum_on_a_2x2_mesh_through_Gamma_eV": [-9.39, -2.32]}, "other_runs": "Those of the lone adatom, the clean slab and the other references are in this pair's record of two atoms, and each smaller cluster's in its own.", "notes_on_the_results": {"doubts": ["With 1, 2, 3 and 4 Nb a reacted structure lies lower in r²SCAN+rVV10, so the intact ones that the energies use are only metastable.", "The program questioned the state or energy of the free atom in PBEsol (fractionally_occupied_shell) and the free atom in rev-vdW-DF2 (fractionally_occupied_shell)."]}, "run_times": ["relaxations with a learned potential, and not DFT, 5 runs (108 atoms): 2 to 21 s each on one shared H100.", "search for a cluster's structures on the learned potential PET-MAD-S v1.6.0 (108 atoms): 1,366 s on 8 vCPUs (AMD EPYC).", "search for a cluster's structures on the learned potential PET-OMat-S v1.0.0 (108 atoms): 838 s on 8 vCPUs (AMD EPYC).", "r²SCAN+rVV10 points of a first look at a cluster, in the DFT code, 8 runs (108 atoms): 344 to 684 s each on 8 vCPUs (AMD EPYC, AMD EPYC 9755, Intel Xeon).", "r²SCAN+rVV10 points of a first look at a cluster (first steps chosen on PET-MAD-S v1.6.0, corrected to them), in the DFT code, 6 runs (108 atoms): 281 to 844 s each on 8 vCPUs (AMD EPYC, Intel Xeon).", "r²SCAN+rVV10 points of a first look at a cluster (first steps chosen on PET-OMat-S v1.0.0, corrected to them), in the DFT code, 4 runs (108 atoms): 235 to 1,291 s each on 8 vCPUs (AMD EPYC, Intel Xeon).", "r²SCAN+rVV10 points that relax a cluster (first steps chosen on PET-MAD-S v1.6.0, corrected to them), in the DFT code, 2 runs (108 atoms): 126 to 741 s each on 8 vCPUs (AMD EPYC).", "r²SCAN+rVV10 points that relax a cluster, in the DFT code, 6 runs (108 atoms): 543 to 1,443 s each on 8 vCPUs (AMD EPYC).", "r²SCAN+rVV10 points that relax a cluster (first steps chosen on PET-OMat-S v1.0.0, corrected to them), in the DFT code (108 atoms): 356 s on 8 vCPUs (AMD EPYC).", "r²SCAN+rVV10 points that relax a cluster, with the search for lower states, in the DFT code, 2 runs (108 atoms): 793 to 3,647 s each on 16 vCPUs (AMD EPYC, Intel Xeon).", "r²SCAN+rVV10 points that relax a cluster, with the search for lower states (first steps chosen on PET-MAD-S v1.6.0, corrected to them), in the DFT code, 2 runs (108 atoms): 802 to 913 s each on 16 vCPUs (Intel Xeon).", "PBEsol points that relax a cluster, with the search for lower states, in the DFT code, 2 runs (108 atoms): 491 to 536 s each on 16 vCPUs (AMD EPYC, Intel Xeon).", "rev-vdW-DF2 points that relax a cluster, with the search for lower states, in the DFT code, 2 runs (108 atoms): 418 to 481 s each on 16 vCPUs (AMD EPYC).", "HSE06+D3(BJ) single point of a cluster on its slab, with the search for lower states, in the DFT code, 2 runs (108 atoms): 2,719 to 3,065 s each on 32 vCPUs (AMD EPYC, Intel Xeon).", "r²SCAN+rVV10 single points of a cluster lifted off its slab, with the search for lower states, in the DFT code, 2 runs (4 atoms): 152 to 168 s each on 8 vCPUs (AMD EPYC)."]}